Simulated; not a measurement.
{"property": "how strain changes a point defect's energies", "host": "monoclinic ZrO2", "formula": "ZrO2", "defect": "Sc on a site of Zr", "symbol": "Sc_Zr", "method": "Plane-wave PAW DFT, in a supercell of 144 sites with one k-point away from Γ, Gaussian smearing of 0.01 eV and no symmetry, at 0 K and without vibrations, dispersion or spin–orbit coupling. Each charge starts from its own lowest site, structure and spin, which a search of many sites, rebonded shapes and random moves had found in r²SCAN and HSE06, without strain and with an older build. HSE06 relaxed the atoms to 0.005 eV/Å without strain, and to 0.01 at each strain of the series. DD-r²SCAN and r²SCAN each moved the atoms again, without strain. Each method has its own lattice and elastic constants, and its cutoff's middle is 510 eV in HSE06, 570 eV in DD-r²SCAN and 570 eV in r²SCAN. DD-r²SCAN is a dielectric-dependent global hybrid on r²SCAN, whose 20.6% of exact exchange is the inverse of r²SCAN's optical permittivity. Each relaxed cell was searched for lower electronic states. A strained one starts from the unstrained structure and magnetic order, so another form may come lower under strain. Dipoles come from the stress less the perfect supercell's, averaged over the defect's own symmetry. Charged formation energies have Kumagai and Oba's correction, with r²SCAN's static permittivity and its slope in the strain. Their dipoles take the band edge's own slope, in place of the program's estimated offset.", "known_error": "Against measurements, and as a share of their mean size, HSE06 missed the volumes of 12 dopants in Si, Ge, GaAs and diamond by 20% on average, the pressure shifts of 16 levels in Si, Ge, GaAs and InP by 19%, and the traceless dipoles of 6 defects in Si and diamond by 26%, with every clear sign right. Most of those levels' shifts are largely the band's own. No other host was checked, and so no oxide or nitride.", "definitions": "Strain and stress are positive in tension. The conventional cell's a lies along x and its b in the plane of x and y, and tensors are listed as xx, yy, zz, yz, xz and xy. The elastic dipole is minus the formation energy's slope in the strain, with the atoms' chemical potentials fixed. The relaxation volume is that energy's slope in the pressure, where 1 Å³ is 6.24 meV/GPa. It's the crystal's change of volume at a fixed number of sites. An atom's listed neighbours are only its nearest, and may leave out bonds that are over about a tenth longer. A charged defect's values depend on where its electrons go, and have the Fermi level tied to the valence band's top unless they name the conduction band. Where a strain splits either edge, dipoles and slopes take its mean, while the series takes the highest valence state and the lowest conduction one. Under biaxial strain the crystal is a film on the named plane with a free face, and under uniaxial stress a bar along the named direction with free sides, both by linear elasticity. The values hold only for the printed form and its copies under the host's symmetry. Any form on an unlike site or along an unlike bond wasn't strained, though it can lie close in energy and have slopes of the other sign.", "notes": ["By the search it can also take the charge 0 and +1, at which it wasn't strained."], "host_crystal": {"space_group": "P2_1/c", "a_b_c_Å": {"HSE06": [5.15, 5.197, 5.323], "DD-r²SCAN": [5.135, 5.199, 5.305], "r²SCAN": [5.153, 5.225, 5.33]}, "β_in_HSE06_degrees": 99.6, "volume_per_atom_Å3": {"HSE06": 11.71, "DD-r²SCAN": 11.65, "r²SCAN": 11.8}, "bulk_modulus_GPa": {"HSE06": 203, "DD-r²SCAN": 185, "r²SCAN": 176}, "elastic_constants_in_HSE06_GPa": {"C11": 344, "C12": 177, "C13": 107, "C15": 45, "C22": 393, "C23": 170, "C25": -6, "C33": 293, "C35": 1, "C44": 87, "C46": -10, "C55": 92, "C66": 130}, "band_gap_eV": {"HSE06": 5.3, "DD-r²SCAN": 6.02, "r²SCAN": 4.15}, "gap_under_pressure_meV_per_GPa": {"HSE06": -3.6, "DD-r²SCAN": 1.9, "r²SCAN": 0.8}, "dipole_to_add_per_unit_charge_for_the_conduction_band_in_HSE06_eV": [0.1, 3.7, -3.5, 0.0, -2.1, 0.0]}, "states": [{"charge": -1, "net_spin_μB": 0, "structure_in_HSE06": {"point_group_within_0.1_Å": "1", "in_words": "One Sc has 7 O at 2.06 to 2.33 Å, and lies on a site of Zr, which in the perfect crystal has 7 neighbours at a mean 2.15 Å.", "nearest_atoms_Å": ["Sc 0.00 0.00 0.00", "O 1.18 1.51 -0.77", "O 1.71 -1.11 0.30", "O 0.75 0.70 1.88", "O -0.70 -1.48 -1.45", "O -1.61 1.13 0.98", "O -1.15 -1.56 1.21", "O -1.18 1.08 -1.69"]}, "Bader_charges_and_volumes_in_HSE06": "Sc +2.18 e and 8.3 Å³; the perfect host's O -1.36 e and 12.7 Å³; the perfect host's Zr +2.73 e and 9.8 Å³", "elastic_dipole_eV": {"HSE06": [2.6, -1.4, -2.5, 0.0, -0.3, 0.1], "DD-r²SCAN": [3.0, -1.8, -1.2, 0.0, -0.6, 0.1], "r²SCAN": [2.7, -2.0, -1.3, 0.0, -0.5, 0.1]}, "relaxation_volume_Å3": {"HSE06": -0.2, "DD-r²SCAN": 0.7, "r²SCAN": 0.5}, "relaxation_volume_with_the_Fermi_level_at_the_conduction_band_Å3": {"HSE06": 0.4, "DD-r²SCAN": 0.4, "r²SCAN": 0.4}, "slopes_of_the_formation_energy": {"meV_per_%_of_biaxial_strain": {"(0 0 1)": {"HSE06": -37, "DD-r²SCAN": -26, "r²SCAN": -23}}, "meV_per_%_of_strain_under_uniaxial_stress": {"[1 0 0]": {"HSE06": -36, "DD-r²SCAN": -42, "r²SCAN": -39}}}}], "agreement_of_the_methods": "Each of the defect's volumes and slopes has 3 methods. Of the 2 that aren't close to zero, they agree on every sign, and their range is a median 26% of the largest size.", "series_in_HSE06": {"hydrostatic_pressure": {"volume_change_%": [-1.5, 0.0, 1.5], "pressure_GPa": [2.91, 0.0, -3.05], "band_gap_eV": [5.294, 5.296, 5.311], "charge_-1": {"change_in_formation_energy_meV": [6, 0, 9], "mean_distance_from_Sc_to_its_6_nearest_O_Å": [2.147, 2.158, 2.169]}}, "biaxial_strain_on_(0 0 1)": {"strain_%": [-2.0, -1.0, 0.0, 1.0, 2.0], "stress_GPa": [-8.19, -4.09, 0.0, 3.97, 7.74], "volume_change_per_unit_strain": 1.05, "band_gap_eV": [5.553, 5.396, 5.296, 5.226, 5.17], "rise_of_the_valence_top_beyond_its_mean_slope_meV": [-42, -12, 0, -10, -36], "charge_-1": {"change_in_formation_energy_meV": [107, 46, 0, -32, -54], "mean_distance_from_Sc_to_its_6_nearest_O_Å": [2.132, 2.144, 2.158, 2.171, 2.185]}}, "uniaxial_stress_along_[1 0 0]": {"strain_%": [-1.0, 0.0, 1.0], "stress_GPa": [-2.3, 0.0, 2.43], "volume_change_per_unit_strain": 0.47, "band_gap_eV": [5.296, 5.296, 5.285], "charge_-1": {"change_in_formation_energy_meV": [37, 0, -35], "mean_distance_from_Sc_to_its_6_nearest_O_Å": [2.155, 2.158, 2.161]}}}, "run_times": ["HSE06 relaxation and search for lower states of the perfect supercell, in the DFT code (144 atoms): 37 s on one H200.", "HSE06 relaxation and search for lower states, in the DFT code (144 atoms): 33 s on one H100.", "HSE06 relaxations and searches for lower states under strain of the perfect supercell, in the DFT code, 2 runs (144 atoms): 54 to 107 s each on one H100.", "HSE06 relaxations and searches for lower states under strain of the perfect supercell, in the DFT code (144 atoms): 51 s on one H200.", "HSE06 relaxations and searches for lower states under strain, in the DFT code (144 atoms): 248 s on one H100.", "DD-r²SCAN relaxation and search for lower states of the perfect supercell, in the DFT code (144 atoms): 49 s on one H200.", "DD-r²SCAN relaxation and search for lower states, in the DFT code (144 atoms): 52 s on one H100.", "r²SCAN relaxation and search for lower states of the perfect supercell, in the DFT code (144 atoms): 147 s on 8 vCPUs (AMD EPYC).", "r²SCAN relaxation and search for lower states, in the DFT code (144 atoms): 364 s on 8 vCPUs (Intel Xeon)."]}